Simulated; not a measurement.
{"reaction": "Ru(EtCp)2 + CH3 → Ru(cyclo[C(CH2CH2)CHCHCHCH])(EtCp) + CH4", "what": "Abstraction in the gas: CH3 takes H from C.", "abbreviations": {"EtCp": "ethylcyclopentadienyl, C7H9"}, "about": "One reaction of two uncharged molecules in the gas. The first is a precursor for atomic layer or chemical vapour deposition, a fragment of one or the product of its earlier exchanges, and the other a co-reactant, etchant, by-product or radical that it may meet. Such reactions run where doses overlap, and are only analogues of those on a surface. The reaction was listed by rule, so the same pair may react faster in another way, and its molecules may never have been made. Each is taken as a monomer, though some, such as BH3 and many of Al's, dimerise. Formulas show which atoms are joined, and no multiple bonds.", "method": {"program": "PySCF 2.15.1, in Gaussian basis sets with density fitting. Elements beyond Kr have scalar-relativistic core potentials, and lighter ones no relativity.", "search": "The learned potential OrbMol-v2 searched each molecule's shapes, conformers and spins. It sought the path from random guesses with the bonds half made, and by drawing the free molecules together, and followed each saddle down on both sides. Isomers of one complex are taken to interconvert freely.", "structures": "The lowest few forms of each molecule and the lowest path's saddles were relaxed in ωB97X-D3(BJ), in def2-TZVP with def2-SVP on C and H. So were that path's intermediates, and the reactants' complex and the deepest one where the potential binds them by over 34 kJ/mol, in one whole spin. That functional also gave the harmonic vibrations (by finite differences), the dipoles, the Mayer bond orders and the Hirshfeld charges, whose free atoms are spherical, spin-restricted Hartree–Fock ones.", "energies": "Single points on those structures in def2-TZVPD, with no counterpoise correction. ωB97M-V is the main method, and each molecule has the spin that is lowest in it. Open shells are unrestricted, and so is a singlet saddle, pair's complex or molecule with a partly filled d shell, where ωB97X-D3(BJ) finds that lower. Those states were tested for stability only in that functional, from which the others start. The d⁰ molecules of Cr, Ru and Os were tested too, unless a doubt says otherwise, but are taken as open shells only where all four functionals prefer that by 8 kJ/mol or more, since exact exchange favours it. Other singlet molecules are restricted and untested. r²SCAN has no exact exchange, and usually puts barriers too low. Spin–orbit coupling is left out, but for the levels of free O, OH and halogen atoms, which are from separate first-order PBE0 runs in our DFT code.", "thermal_terms": "Ideal gases at 1 bar, of rigid rotors with unscaled harmonic vibrations, each in one conformer. The entropy of modes under about 100 cm⁻¹ is damped by Grimme's formula. All the methods share these terms.", "rates": "Transition-state theory from the free reactants over each saddle, with Eckart's tunnelling. That is in series with their meeting, as hard spheres 5 Å across, and with the products' parting, by detailed balance with such a meeting (or for a single product, with its falling apart at kT/h). They're forward rates, in the limit of high pressure, with any complex in a steady state. An error of 10 kJ/mol changes one eightfold at 300 °C. The shared entropies' error can be tenfold too, and isn't in the spread."}, "known_errors": ["Against measurements on small molecules, ωB97M-V missed three of our five marks. Its reaction enthalpies are off by 7 kJ/mol on average (8%) in 27 cases with no transition metal, which passed, and by 20 (24%) in 14 with one, which missed. Its 16 rates of abstraction are off threefold on average, which passed. Its 12 other rates are off twentyfold, and their changes between like cases by 106%, which missed. The worst are its only two of transition metals: Ti(NMe2)4 with NH3 is ten million times too slow, for no known reason, and Fe(CO)4 with H2, which changes spin, 20,000 times too fast. Its 20 activation energies are off by 7 kJ/mol (42%), which missed. In that order CCSD(T), which lacks that Ti case, is off by 6%, 16%, elevenfold, eightfold and 21%. Four more cases have no calculated rate. Nearly all the rates are of silanes and germanes, and none is of Mo, W, Ru, Rh or Ir, nor of an exchange between centres, a silylation, an addition to an oxo or a transfer of O.", "In 47 random cases with a rate, most of them small, a separate search from other random starts gave one over ten times higher in 1 (2%), by 300,000 times, and over ten times lower in 2.", "DFT refines only the potential's lowest saddle for a stage, unless that fails. "], "molecules": {"Ru(EtCp)2": {"spin": "singlet", "reacting_bonds": ["C–H 1.10 Å, order 0.97"], "charges_e": ["Ru +0.30", "C -0.12"], "dipole_D": 0.2, "symmetry_number": 2}, "CH3": {"spin": "doublet", "dipole_D": 0.0, "symmetry_number": 6}, "Ru(cyclo[C(CH2CH2)CHCHCHCH])(EtCp)": {"spin": "doublet", "charges_e": ["Ru +0.29"], "dipole_D": 0.53, "symmetry_number": 1}, "CH4": {"spin": "singlet", "reacting_bonds": ["C–H 1.10 Å, order 1.00"], "dipole_D": 0.0, "symmetry_number": 12}}, "reaction_enthalpy_at_298_K_kJ_mol": {"ωB97M-V": -17.5, "PW6B95-D3(BJ)": -21.8, "PBE0-D3(BJ)": -19.1, "r²SCAN-D4": -18.9, "range": "4.3 kJ/mol, 22% of their mean size", "signs": "agree"}, "of_which_zero_point_kJ_mol": 0.1, "reaction_entropy_at_298_K_J_mol_K": 1.9, "ωB97M-V_reaction_free_energy_at_1_bar_kJ_mol": {"100 °C": -18.4, "200 °C": -18.9, "300 °C": -19.4, "400 °C": -19.9}, "paths": [{"whole_spin": "doublet", "tries": 224, "path": "The lowest found. A lower one may exist.", "stages": [{"saddle_between": "the reactants' complex and the products' complex, by descents on the potential, whose saddle is like this one", "imaginary_mode_cm-1": "1802i", "enthalpy_over_the_free_reactants_at_298_K_kJ_mol": {"ωB97M-V": 53.8, "PW6B95-D3(BJ)": 43.2, "PBE0-D3(BJ)": 39.7, "r²SCAN-D4": 40.4, "range": "14.1 kJ/mol, 32% of their mean size", "signs": "agree"}, "of_which_zero_point_kJ_mol": -3.4, "entropy_at_298_K_J_mol_K": -132.6, "parting": ["C–H 1.32 Å, order 0.54"], "forming": ["C–H 1.37 Å, order 0.53"], "charge_on_the_first_reactants_atoms_e": 0.02, "spin_on_them": 0.5, "structure_Å": "Ru 0.00 0.00 0.00; C 2.08 2.90 -1.46; H 1.24 2.46 -2.01; H 1.71 3.81 -0.95; H 2.84 3.22 -2.19; C 2.66 1.90 -0.46; H 3.46 2.39 0.13; H 3.15 1.07 -1.00; C 1.65 1.33 0.49; C 1.78 0.10 1.23; H 2.62 -0.59 1.16; C 0.63 -0.05 2.07; H 0.45 -0.87 2.76; C -0.22 1.08 1.87; H -1.17 1.27 2.36; C 0.41 1.93 0.89; H 0.01 2.87 0.53; C 2.57 -1.38 -2.45; H 2.81 -1.20 -1.39; H 3.61 -0.89 -3.10; H 2.59 -2.46 -2.67; C 1.35 -0.64 -2.94; H 1.59 0.43 -3.05; H 1.07 -0.99 -3.94; C 0.15 -0.76 -2.03; C -0.94 0.16 -1.94; H -1.04 1.09 -2.51; C -1.89 -0.35 -1.00; H -2.84 0.12 -0.72; C -1.39 -1.59 -0.50; H -1.88 -2.23 0.24; C -0.13 -1.84 -1.13; H 0.50 -2.71 -0.96; C 4.62 -0.25 -3.76; H 4.45 -0.46 -4.83; H 4.51 0.81 -3.50; H 5.55 -0.70 -3.38"}], "lowest_complexes_found": [{"what": "the reactants' complex", "enthalpy_over_the_free_reactants_at_298_K_kJ_mol": {"ωB97M-V": -5.1, "PW6B95-D3(BJ)": -7.3, "PBE0-D3(BJ)": -4.7, "r²SCAN-D4": -2.8, "range": "4.5 kJ/mol, of values near zero", "signs": "agree"}, "entropy_at_298_K_J_mol_K": -102.2, "parting": ["C–H 1.10 Å, order 0.97"], "forming": ["C–H 3.52 Å, order 0.00"], "charge_on_the_first_reactants_atoms_e": 0.0, "spin_on_them": 0.02}]}], "rates": {"°C": [100, 200, 300, 400], "log10_rate_constant_cm3_per_molecule_and_s": {"ωB97M-V": [-19.8, -18.6, -17.7, -17.0], "PW6B95-D3(BJ)": [-18.4, -17.5, -16.7, -16.2], "PBE0-D3(BJ)": [-17.9, -17.1, -16.4, -15.9], "r²SCAN-D4": [-18.0, -17.2, -16.5, -15.9], "range": [1.9, 1.5, 1.3, 1.1]}, "ωB97M-V_log10_chance_per_collision": [-10.6, -9.4, -8.5, -7.9], "ωB97M-V_limited_at_300_°C_by": "a saddle", "ωB97M-V_tunnelling_factor_at_the_highest_saddle": [13.0, 4.3, 2.6, 2.0]}, "run_times": ["search over shapes, conformers and spins, with the learned potential OrbMol-v2, 2 runs (32 to 33 atoms): 310 s each on 16 vCPUs (AMD EPYC).", "ωB97X-D3(BJ) relaxations and vibrations, and single points in four functionals, in PySCF, 2 runs (32 to 33 atoms): 4,807 to 6,716 s each on 16 vCPUs (AMD EPYC).", "search over shapes, conformers and spins, with the learned potential OrbMol-v2, 2 runs (4 to 5 atoms): 9 to 13 s each on 4 vCPUs (AMD EPYC, Intel Xeon).", "ωB97X-D3(BJ) relaxations and vibrations, and single points in four functionals, in PySCF, 2 runs (4 to 5 atoms): 15 to 17 s each on 4 vCPUs (AMD EPYC).", "search for a reaction's path, with the learned potential OrbMol-v2, 2 runs (37 atoms): 1,422 to 1,597 s each on 16 vCPUs (AMD EPYC).", "ωB97X-D3(BJ) saddle search and vibrations, and single points in four functionals, in PySCF (37 atoms): 7,569 s on 16 vCPUs (AMD EPYC).", "ωB97X-D3(BJ) relaxation of a complex, its vibrations, and single points in four functionals, in PySCF (37 atoms): 8,130 s on 16 vCPUs (AMD EPYC)."]}